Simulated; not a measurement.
{"formula": "FrH4I3", "space_group": "C2/m", "property": "band gap", "method": {"name": "HSE06, without phonons or spin–orbit coupling, but for the values that name the coupling", "program": "dft", "known_error": "In our tests on 150 semiconductors to which it gave 1 to 4 eV, HSE06 missed the measured gap by 0.3 eV on average, and was up to about 1 eV too narrow in ionic ones."}, "notes": ["The change that spin–orbit coupling makes to the gap is from HSE06 made self-consistent with it.", "In our tests on 16 gaps under 4 eV, HSE06 with the coupling was 0.2 eV narrower than measured on average, and it can be 1 eV narrower in an ionic crystal.", "Coordinates of k are in the reciprocal axes of the conventional cell.", "The remaining notes are on the crystal's structure and ground state.", "Nearly all the compounds of Fr from which the hull is built are copies of like elements' compounds, so a missing competing phase is likelier than usual."], "structure": {"cell": {"a": 16.185, "b": 5.334, "c": 6.074, "beta": 104.91}, "sites": [["Fr", "2a", 0, 0, 0], ["H", "4i", 0.1675, 0, 0.4891], ["H", "4i", 0.1922, 0, 0.4006], ["I", "2d", 0, 0.5, 0.5], ["I", "4i", 0.3427, 0, 0.124]], "relaxed_in": "r²SCAN+rVV10", "starting_structure": "a guess, made by putting other elements into another crystal's structure, with its cell estimated from like compounds, by learned potentials and a fit to DFT's volumes"}, "values": {"band_gap_eV": 2.43, "gap_type": "indirect", "valence_top_at": "Γ", "conduction_bottom_at": "zone-boundary point k = (0, 0, 0.5)", "least_direct_gap_eV": 2.62, "least_direct_gap_at": "zone-boundary point k = (0, 0, 0.5)", "band_gap_with_spin_orbit_eV": 2.29, "least_direct_gap_with_spin_orbit_eV": 2.35}, "ground_state": {"method": "r²SCAN+rVV10", "program": "dft", "energy_above_hull_meV_per_atom": 32, "band_gap_eV": 1.84, "band_gap_with_spin_orbit_eV": 1.72, "magnetic_order": "none"}, "run_times": {"this_property": ["HSE06 single point with band energies, 2 runs (8 atoms): 16 s (16 k-points, bands at 1 k-point) and 28 s (48 k-points, bands at 6 k-points) on 16 vCPUs (Intel Xeon).", "HSE06+SOC single point with band energies (8 atoms, 16 k-points, bands at 1 k-point): 1.9 min on 32 vCPUs (Intel Xeon).", "Together these used 71 vCPU-minutes."]}}